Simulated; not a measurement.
{"title": "Diffusion of Nb through V₂AlC, as an interstitial", "series": ["Guests in V₂AlC, between the sites", "Nb in conducting carbides, between the sites"], "method": "Plane-wave PAW DFT in our DFT code, in a neutral periodic cell of the ideal crystal, of fixed size, at 0 K, with no zero-point energy or spin–orbit coupling. The learned potential PET-OMat-S 1.0 proposed starting structures, and gives none of the values. r²SCAN relaxed them with quicker settings: a 2×2×2 k-mesh, a smearing of 0.2 eV, coarser grids, larger cores for a host's late metals, and plane waves that fade out around 390 eV. r²SCAN's energies are single points at those structures, on a 6×6×5 mesh (interpolated from a coarser one) with that cutoff at 390 eV and a search for lower electronic and magnetic states, and are extrapolated from a smearing of 0.1 eV to none. PBEsol, RPBE and optB86b-vdW gave single points on the coarse mesh, with spin only where r²SCAN has moments and with those structures stretched to each one's own lattice, and take r²SCAN's correction for the mesh.", "search": "Since a low form had been set aside, a wider search let a displaced atom go about 5.7 Å from the guest, in place of 4.7. That one isn't kept. In the one that is, the potential found 33 forms and tried 134 paths between them. Over all the searches, r²SCAN made 74 relaxations, screened the saddles that could matter by single points, and made 42 climbing-image elastic bands, from bent starts. No saddle's vibrations were calculated. The search lets the guest push out a host atom that stays near, but adds no other defect to the ideal crystal. This is diffusion through the perfect lattice, while in a real film grain boundaries are often much faster.", "definitions": "The migration barrier is the highest saddle of the lowest path found on which the guest can travel without end, over the defect's lowest form. The highest saddle over the guest's own element is the solution energy plus the barrier. The guest comes from body-centred cubic Nb. The host's formation energy takes its carbon from diamond. A relaxation volume is by how much the defect would swell the crystal at a fixed shape (which the bulk modulus also assumes), and directions are on the conventional cell's three axes.", "known_errors": "Interstitials' barriers in compounds haven't been checked against measurements. In tests, a final mesh 1.6 times as dense moved 9 barriers by 0.01 eV on average (0.4% of their size, and 0.03 eV at most), and 21 vacancies' formation energies by 0.03 eV on average (1.4% of their size, and 0.13 eV at most). Cells of twice the size moved 14 barriers by 0.09 eV on average (3.0% of their size, and 0.39 eV at most), and 12 vacancies' formation energies by 0.07 eV on average (2.3% of their size, and 0.29 eV at most). VASP in our DFT code's place moved 7 barriers by 0.01 eV on average (0.3% of their size, and 0.02 eV at most), and 4 vacancies' formation energies by 0.01 eV on average (0.3% of their size, and 0.02 eV at most). The search can miss a lower path or form. Of 53 routes that a test searched again, twice as hard and with other potentials, 4 ended with a saddle or a resting form over 0.1 eV lower, and 2 with one that much higher, by up to 23% of the barrier. ", "host": {"name": "V₂AlC", "structure": "layered MAX phase", "space_group": "P6_3/mmc (194)", "r²SCAN lattice constants, Å": [2.886, 2.886, 13.119], "r²SCAN bulk modulus, GPa": 185, "supercell": "128 sites, at least 11.54 Å from their images", "formation energy, eV per atom": {"r²SCAN": -0.62, "PBEsol": -0.58, "RPBE": -0.56, "optB86b-vdW": -0.57}}, "values": {"migration barrier, eV": {"r²SCAN": 1.54, "PBEsol": 1.35, "RPBE": 1.34, "optB86b-vdW": 1.34}, "solution energy, eV": {"r²SCAN": 4.21, "PBEsol": 4.3, "RPBE": 3.99, "optB86b-vdW": 4.06}, "highest saddle over the guest's own element, eV": {"r²SCAN": 5.75, "PBEsol": 5.64, "RPBE": 5.33, "optB86b-vdW": 5.4}, "directions": "That barrier is for travel within the (0 0 1) plane or any equivalent.", "migration barrier in all three dimensions (an upper bound), eV": {"r²SCAN": 4.96, "PBEsol": 4.76, "RPBE": 4.65, "optB86b-vdW": 4.73}, "agreement": "r²SCAN, PBEsol, RPBE and optB86b-vdW put the migration barrier from 1.34 to 1.54 eV, a spread of 13% of r²SCAN's value."}, "rates": {"about": "Each is log₁₀ of a rate in s⁻¹, as ν exp(−E/kT) with that functional's energy. ν is 2 THz, the frequency in a sine-shaped well of the limiting hop's r²SCAN height, length and mass. That leaves out the entropy and the number of equivalent hops, which can add two or more decades, and an error of 0.1 eV is 0.75 decades at 400 °C.", "one interstitial's passages over the highest saddle": {"100 °C": {"r²SCAN": -8.5, "PBEsol": -5.9, "RPBE": -5.7, "optB86b-vdW": -5.8}, "400 °C": {"r²SCAN": 0.8, "PBEsol": 2.2, "RPBE": 2.3, "optB86b-vdW": 2.3}, "800 °C": {"r²SCAN": 5.1, "PBEsol": 6.0, "RPBE": 6.0, "optB86b-vdW": 6.0}}}, "the lowest form, in r²SCAN": {"form": "The guest is on a site of V, 0.18 Å from its centre. Empty or shared sites: Al (3.8 Å from the guest), Al (6.3 Å from the guest). An atom of V (3.3 Å from the guest) lies off the sites, 2.26 Å from an atom of Al. An atom of Al (5.0 Å from the guest) lies off the sites, 2.26 Å from an atom of V. An atom of Al (5.4 Å from the guest) lies off the sites, 2.29 Å from an atom of Al.", "guest's nearest atoms' distances, Å": {"C": [2.13, 2.14, 2.16], "Al": [2.72, 2.73]}, "guest's moment, μB": 0.0, "relaxation volume, Å³": 20.9, "atoms around the guest (x y z from it, Å)": "C 1.47 -0.81 -1.31; C -1.49 -0.80 -1.31; C -0.01 1.73 -1.28; Al 1.44 1.08 2.04; Al -1.51 1.01 2.04; Al -0.09 -1.92 2.03; V 1.43 -2.49 -0.19; V 2.90 0.03 -0.11; V -1.46 -2.50 -0.23; V -0.01 -1.61 -2.43; V 1.43 0.88 -2.40; V -1.46 0.88 -2.40; V -2.94 0.03 -0.12; V 1.44 2.58 -0.18; V -1.47 2.57 -0.17; V 2.17 -1.39 1.99"}, "the highest saddle, in r²SCAN": {"on a hop in which": "an atom of Al moves 3.16 Å, an atom of Al moves 3.16 Å, the guest moves 3.06 Å, an atom of Al moves 1.61 Å and an atom of Al moves 1.61 Å", "guest's nearest atoms' distances, Å": {"Al": [2.42, 2.42, 2.64, 2.65], "V": [2.46, 2.46, 3.03, 3.03, 3.03, 3.03]}, "guest's moment, μB": 0.0, "relaxation volume, Å³": 22.3, "atoms around the guest (x y z from it, Å)": "Al 1.55 -1.86 0.00; Al -0.83 2.27 0.00; V -0.86 -0.50 2.25; V -0.86 -0.50 -2.25; Al 2.28 1.32 0.00; Al -2.29 -1.32 0.00; V 2.09 -0.43 -2.15; V 2.09 -0.43 2.15; V 0.68 2.03 -2.15; V 0.68 2.03 2.16; C 0.64 0.37 -3.30; C 0.64 0.37 3.30"}, "path": {"about": "Energies here are r²SCAN's with the quicker settings, over form A, which is the lowest with the final ones. These hops can be repeated without end, and each round advances the guest by 2.5 Å along [1 -1 0] on average.", "forms": {"A": {"energy, eV": 0.0, "form": "The guest is on a site of V, 0.18 Å from its centre. Empty or shared sites: Al (3.8 Å from the guest), Al (6.3 Å from the guest). An atom of V (3.3 Å from the guest) lies off the sites, 2.26 Å from an atom of Al. An atom of Al (5.0 Å from the guest) lies off the sites, 2.26 Å from an atom of V. An atom of Al (5.4 Å from the guest) lies off the sites, 2.29 Å from an atom of Al."}, "B": {"energy, eV": 0.23, "form": "The guest is on a site of Al, 0.1 Å from its centre. An atom of Al (3.1 Å from the guest) lies off the sites, 2.24 Å from an atom of Al."}}, "hops": [{"from": "B", "to": "B", "in which": "an atom of Al moves 3.16 Å, an atom of Al moves 3.16 Å, the guest moves 3.06 Å, an atom of Al moves 1.61 Å and an atom of Al moves 1.61 Å", "top, eV": 1.53}, {"from": "B", "to": "B", "in which": "an atom of Al moves 1.97 Å, an atom of Al moves 1.52 Å and an atom of Al moves 1.51 Å", "top, eV": 0.94}]}, "run_times": ["r²SCAN relaxation of the perfect supercell, in our DFT code (128 atoms): 65 s on 16 vCPUs (AMD EPYC).", "r²SCAN single points at the full cutoff, on the fine mesh with a search for lower electronic states, and on the coarse mesh, in our DFT code (128 atoms): 1,558 s on 16 vCPUs (AMD EPYC).", "single points in PBEsol, RPBE, optB86b-vdW, in our DFT code (128 atoms): 207 s on 8 vCPUs (AMD EPYC).", "relaxations of a reference crystal or molecule in each functional, in our DFT code, 10 runs (1 to 8 atoms): 4 to 51 s each on 8 vCPUs (AMD EPYC, Intel Xeon).", "a search for forms and paths with the learned potential PET-OMat-S 1.0, which only proposes structures, 2 runs (129 atoms): 2,598 to 3,293 s each on 8 vCPUs (AMD EPYC, Intel Xeon).", "a stretch of the search for the lowest path, which is many r²SCAN relaxations and elastic bands, in our DFT code, 2 runs (129 atoms): 904 to 2,674 s each on one H100.", "r²SCAN single points at the full cutoff, on the fine mesh with a search for lower electronic states, and on the coarse mesh, in our DFT code, 5 runs (129 atoms): 42 to 68 s each on one H100.", "single points in PBEsol, RPBE, optB86b-vdW, in our DFT code (129 atoms): 74 s on one H100."]}